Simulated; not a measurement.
{"formula": "Y2PdGe3", "space_group": "Pmm2", "property": "plasma frequency and Fermi velocity", "method": {"name": "r²SCAN", "program": "The DFT code and BoltzTraP2 26.3.1", "known_error": "In our tests on 28 metals, its plasma frequencies missed the measured ones by 13% in the median and were mostly too high, most of all in the magnets Fe and FeSn, at 1.7 and 2.6 times the measured."}, "notes": ["BoltzTraP2 interpolated the bands from 680 irreducible k-points. The sums over the Fermi surface are at 300 K, without spin–orbit coupling. The plasma frequency is Drude's, unscreened. All electrons are taken to have one mean free path λ, which isn't calculated. Correlations that make electrons heavier are left out."], "structure": {"cell": {"a": 4, "b": 4.371, "c": 7.119}, "sites": [["Y", "1a", 0, 0, 0], ["Y", "1b", 0, 0.5, 0.4967], ["Pd", "1c", 0.5, 0, 0.6723], ["Ge", "1c", 0.5, 0, 0.3337], ["Ge", "1d", 0.5, 0.5, 0.1669], ["Ge", "1d", 0.5, 0.5, 0.8236]], "relaxed_in": "r²SCAN", "starting_structure": "a guess, made by putting other elements into another crystal's structure, and relaxing or resizing it with learned potentials"}, "values": {"plasma_frequency_eV": 3.81, "rms_fermi_velocity_1e5_m_per_s": 5.77, "resistivity_times_mean_free_path_1e-16_ohm_m2": 21.5, "lowest_plasma_frequency_eV": 3.14, "highest_plasma_frequency_eV": 4.32, "resistivity_times_mean_free_path_along_best_axis_1e-16_ohm_m2": 17.8, "resistivity_times_mean_free_path_along_worst_axis_1e-16_ohm_m2": 32.0}, "ground_state": {"method": "r²SCAN", "program": "dft", "energy_above_hull_meV_per_atom": 37, "magnetic_order": "none"}, "notes_on_the_results": {"notes": ["The plasma frequency is 4.32 eV along b, 3.89 along a and 3.14 along c, with a root mean square of 3.81. On their own k-mesh, these sums have 0.35 states per eV and atom at the Fermi level.", "The resistivity times λ is 17.8 × 10⁻¹⁶ Ω m² along a, 19.1 along b and 32.0 along c, with a harmonic mean of 21.5.", "The remaining notes are on the crystal's structure and ground state.", "Another structure of this formula, one built by analogy with a form of Y₂PdSi₃, in space group P6/mmm, lies 30 meV per atom below the crystal."]}, "run_times": {"this_property": ["r²SCAN single point with band energies (6 atoms, 336 k-points, bands at 115 k-points): 28 s on 4 vCPUs (Intel Xeon).", "r²SCAN single point with band energies, 4 runs (6 atoms, 336 k-points): from 10 s (bands at 320 k-points) to 30 s (bands at 276 k-points) on 16 vCPUs (Intel Xeon), summing to 70 s.", "BoltzTraP2, band interpolation and Boltzmann transport, 3 runs (6 atoms, 4 bands): from 7 s (115 irreducible k-points) to 8 s (680 irreducible k-points) on 4 vCPUs (AMD EPYC), summing to 23 s.", "Together these used 22 vCPU-minutes."]}}